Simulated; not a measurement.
{"material": "F-43m GaP(110) on P-3m1 Bi₄GeTe₇(0001)", "family": "junctions of semiconductors and insulators", "design": {"substrate": "Bi4GeTe7", "film": "GaP", "fit": 1}, "method": "Our DFT code. r²SCAN+rVV10 with PAW at 480 eV and a dipole correction, on two stoichiometric slabs that meet at one interface, in vacuum. A metal's slab is about 12 Å thick, and another's about 18 to 22 Å, or less in the densest crystals. The learned potential PET-MAD, with D3, thins the strained film, relaxes each slab's far face, and searches the placings of a few stored endings. It moves a magnetic metal, and some other magnets, only as a whole, and those thin as a usual metal does. For up to three pairs of endings, DFT then relaxes up to 6 Å on each side of the interface, with the rest of the film rigid, and the same atoms of each slab alone. The values are those of the pair with the highest work of separation less the cost of its two cuts, which is the potential's less what the bare slabs gain in DFT. Band edges are the unstrained bulk crystals' in HSE06, plus spin–orbit shifts from r²SCAN in VASP where an element is as heavy as Cu (in a magnet, only with Se, Br, Te or I). They are lined up by the atoms' potentials in each slab's middle, and followed to the interface along any field there. Where a metal's carriers enter r²SCAN's own bands, they are read just behind the relaxed atoms. The crystals were relaxed once beforehand in VASP's r²SCAN+rVV10, and PET-MAD ranked their faces.", "check_against_measurements": {"summary": "The valence offsets were compared with published measurements on 103 pairs, whatever face was measured, and the conduction offsets on 40, many of them derived from measured gaps. They were 0.91 and 0.93 eV off (root mean square). Half of the valence offsets were within 0.38 eV, but 19 missed by over 1 eV, and the worst by 3.9 eV. Sorted afterwards, those with a face that is said to be made neutral by a partly filled plane, or with a warning of a field, did no better than predicting no change, and those with a gap of over 6 eV were about 1.2 eV off. The work and the dipole are unchecked. About a fifth of the library was added after this comparison: most of its magnets, ordered alloys and semimetals, every crystal of over 24 atoms, and those with Pr, Nd or a noble gas.", "properties": {"valence offset": {"bar": "missed, with a mean error in a change of 0.92 eV, against a bar of 0.35 and 1.76 for predicting no change", "least_change_taken_as_resolved": "0.95 eV"}, "conduction offset": {"bar": "missed, with a mean error in a change of 0.70 eV, against a bar of 0.35 and 1.42 for predicting no change", "least_change_taken_as_resolved": "0.95 eV"}}}, "known_limit": "Our DFT code often warns that a k-mesh, which is shifted off Γ, lacks the crystal's symmetry. For 107 bulk crystals with that warning, the HSE06 gaps were within 0.1 eV of VASP's. Its effect on the slabs is untested.", "no_result": "The band edges of bulk Bi₄GeTe₇ couldn't be calculated, so no DFT was run on the interface. The electrons did not reach self-consistency.", "run_times": ["r²SCAN+rVV10 potentials and edges of a bulk crystal in our DFT code, 2 runs (2 to 12 atoms): 3 to 7 s each on 16 vCPUs (AMD EPYC).", "HSE06 band edges of a bulk crystal in our DFT code, 2 runs (2 to 12 atoms): 8 to 29 s each on 16 vCPUs (AMD EPYC, Intel Xeon).", "structure search with the learned potential PET-MAD and D3 (140 atoms): 262 s on 16 vCPUs (AMD EPYC)."]}